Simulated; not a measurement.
{"property": "local vibrational modes of a defect", "host": "bixbyite Sc₂O₃", "formula": "Sc2O3", "defect": "Al on a site of Sc paired with an interstitial H", "symbol": "Al_Sc–H_i", "charge": "+1", "space_group_of_the_host": "Ia-3", "series": ["Local modes of an interstitial H paired with another defect, in bixbyite Sc₂O₃", "Local modes of Al_Sc–H_i in bixbyite Sc₂O₃, by charge", "Local modes of Al_Sc–H_i(+1) across hosts"], "method": "Every value is calculated by DFT, and not measured, in the plane-wave PAW program VASP 6.6.1, and is in the meta-GGA r²SCAN unless it's under another method's name. The cell has 80 sites, on the lattice of r²SCAN in our DFT code, with one mean-value k-point, a cutoff of 500 eV and the PAW files Al, H_GW, O_GW_new and Sc_sv_GW. Its charge has a uniform background, and its forces no correction for that. Each run began with a rough one in PBEsol, from neutral atoms, whose mismatch in charge can set off a BRMIX warning there. The form and spin that it starts from were the lowest at this charge in HSE06, in a search of many sites, shapes and spins in our DFT code, on an earlier build, in which this charge is stable for some Fermi levels. That leaves out states whose carrier spreads into the host's bands. Such a search misses a lower form in about 4% of cases. r²SCAN relaxed that start, and moved each light atom (H#1 and Al#2) by ±0.02 Å along three axes. The other force constants began as the perfect supercell's in r²SCAN, with guessed springs for new bonds. Those that a local mode needs were then calculated, by further moves along it, until at least 95% of it lay along calculated moves. That analysis is by our own code. To compare methods, the screened hybrid HSE06 and the GGAs PBEsol and RPBE were each set to relax the defect in that cell, and to move it there along the highest of those modes, up to three (only the highest of a degenerate set), allowing for a small change in their shape. All keep that one lattice. Each method's own would change its values. A stretch's anharmonic levels solve Schrödinger's equation on r²SCAN's curve along that mode alone. That leaves out its coupling to bends, rotation and the neighbours' own motion, which matters most for H between two atoms or in a strong hydrogen bond. There is no dispersion term, spin–orbit coupling, temperature or zero-point expansion of the lattice.", "lab_check": "For modes of H, r²SCAN passed a check against 43 measured lines, mostly stretches, in Si, Ge, III–V and II–VI compounds and oxides. Taking the anharmonic fundamental where one is given, it was 3.3% off on average and 12% at worst, and its changes between defects in one host were 15% off, with the right sign in all 61 that were over 3%. Ten of those stretches have only a harmonic value, which was 5% too high on average. With the same anharmonic shifts, HSE06 was about 4% off (mostly too high), PBEsol 6% (mostly too low) and RPBE 3%. For modes of heavier atoms, r²SCAN passed a check against 45 measured lines in semiconductors, with none in an oxide. It found no mode for one. Its harmonic values of the rest were 2.0% off on average and 9% at worst, and its changes between defects in one host were 8% off, with the right sign in 269 of the 270 that were over 3%. HSE06 was about 2% off, and PBEsol and RPBE 3 to 4% too low. Over both H and heavier atoms, 45 isotope shifts were 4.6% off. Most of the measured lines were read in abstracts, reviews and tables, and no mode in a gap of the host's bands was among them.", "known_error": "In 95 defects in oxides, nitrides and other crystals with wide gaps, a cell of about twice this size changed local modes by 0.5% on average and 2.6% at most, but for one that relaxed otherwise. A 2×2×2 k-mesh changed those of about 120 defects by 0.2% on average and 3% at most. Harder PAW files at 950 eV changed 115 defects' modes by 0.5% on average and 7% at most. Moving every atom changed three defects' by at most 0.2%. A mode near a band's edge can count as local in one cell and not in another, and one can be missed if it's weakly localised, above all in a gap, or if it lies mostly on a displaced neighbour. Under 1,000 cm⁻¹ HSE06's values, which come from its forces, are now and then rough. ", "definitions": "A local mode here lies outside the perfect crystal's phonon bands (over 1% above their top, or in a gap and 2.5% clear of them), and has at least 30% of its kinetic energy on the light atoms and their neighbours. The defect's other atoms may have modes of their own, which are given apart, and only where they were calculated and lie over 2% above the bands. The point group is that of the atoms within about 3 Å of the defect, to 0.05 Å. Modes that it makes degenerate are given as one, at their mean, since the cell's shape and its k-points can split them, and can lower the point group too. Wavenumbers are harmonic unless they're called anharmonic, and are for each element's commonest isotope. Whether a mode shows in infrared absorption or Raman scattering isn't calculated. A light atom's force constants and own wavenumbers are with every other atom held, along its three principal axes, and aren't lines of a spectrum. Its quartiles are those of the wavenumbers among which its kinetic energy along that axis is shared once all atoms move. Inside the host's bands these are rough, since they rest mostly on the perfect crystal's force constants, and are no sharp lines. A small v is a vacancy.", "structure_in_r²SCAN": {"shape": "One H lies between the sites, with 1 O at 0.99 Å. One Al lies on a 6-fold site of Sc, with 6 O at 1.89 to 2.06 Å and 1 H at 2.38 Å. Those two atoms are 2.38 Å apart.", "point_group": "C1", "atoms_Å": {"H#1": "0.000 0.000 0.000", "Al#2": "-0.130 -2.202 0.893", "O#3": "0.596 -0.716 -0.339", "O#4": "-0.940 -3.436 2.074", "O#5": "1.183 -3.302 -0.015", "O#6": "-1.394 -0.889 1.642", "O#7": "-1.354 -2.951 -0.460", "O#8": "1.141 -1.305 2.114", "Sc#9": "-0.158 0.381 -2.139", "O#10": "-0.992 1.357 -0.477"}, "largest_force_left_eV/Å": 0.007}, "electrons_in_r²SCAN": {"net_spin_μB": 0, "least_gap_within_one_spin_at_the_k_point_eV": 4.69, "energies_of_other_net_spins_above_it_unrelaxed_eV": {"2 μB": 4.7}}, "top_of_the_host's_phonon_bands_in_r²SCAN": "703 cm⁻¹, from the force constants of a perfect cell of 160 sites. Those lack the long-range field of the longest longitudinal optical waves, which may lie higher, or in a gap. Without that field a gap among the optical bands can also close, and a mode in it then isn't listed.", "local_modes": [{"r²SCAN_wavenumber_cm⁻¹": 3217, "degeneracy": 1, "lies": "358% above the host's phonon bands", "motion": "It mainly stretches O#3–H#1.", "shares_of_its_kinetic_energy": {"H#1": 0.94, "O#3": 0.06}, "moves_for_a_longest_of_1": {"H#1": "-0.59 0.70 0.41", "O#3": "0.04 -0.05 -0.02"}, "changes_of_bonds_with_those_moves": {"H#1–O#3": 1.06, "H#1–Sc#9": 0.23}, "direction_of_H#1's_move": "12° from a ⟨111⟩ direction", "isotopes_in_r²SCAN": [{"change": "D in place of H at H#1", "wavenumber_cm⁻¹": 2344, "shift_cm⁻¹": -872.9, "ratio_of_H's_to_D's": 1.372}, {"change": "¹⁸O in place of ¹⁶O at O#3", "wavenumber_cm⁻¹": 3207, "shift_cm⁻¹": -10.7}], "anharmonic_in_r²SCAN": {"fundamental_cm⁻¹": "not given, as the stretch pulls on the neighbours too hard for one coordinate to describe it, which makes its harmonic value rough too", "change_in_O#3–H#1_in_Å_and_energy_in_eV": ["-0.267 2.867", "-0.133 0.468", "0.000 0.000", "0.133 0.228", "0.267 0.647", "0.400 1.042", "0.534 1.344"]}, "by_method_cm⁻¹": {"r²SCAN": 3217, "HSE06": 3320, "PBEsol": 2934, "RPBE": 3095}, "methods'_range_as_%_of_their_mean": 12.3}, {"r²SCAN_wavenumber_cm⁻¹": 1068, "degeneracy": 1, "lies": "52% above the host's phonon bands", "motion": "H#1 moves across its bond to O#3: a bend, or wag.", "shares_of_its_kinetic_energy": {"H#1": 0.94}, "moves_for_a_longest_of_1": {"H#1": "0.19 -0.35 0.92"}, "changes_of_bonds_with_those_moves": {"H#1–Sc#9": 0.99}, "direction_of_H#1's_move": "23° from a ⟨100⟩ direction", "isotopes_in_r²SCAN": [{"change": "D in place of H at H#1", "wavenumber_cm⁻¹": 783, "shift_cm⁻¹": -285.1, "ratio_of_H's_to_D's": 1.364}], "by_method_cm⁻¹": {"r²SCAN": 1068, "HSE06": 1078, "PBEsol": 1074, "RPBE": 1059}, "methods'_range_as_%_of_their_mean": 1.8}, {"r²SCAN_wavenumber_cm⁻¹": 872, "degeneracy": 1, "lies": "24% above the host's phonon bands", "motion": "H#1 moves across its bond to O#3: a bend, or wag.", "shares_of_its_kinetic_energy": {"H#1": 0.91, "O#3": 0.03}, "moves_for_a_longest_of_1": {"H#1": "0.78 0.62 0.08"}, "direction_of_H#1's_move": "8° from a ⟨110⟩ direction", "isotopes_in_r²SCAN": [{"change": "D in place of H at H#1", "no_value": "It then mixes with other modes, or no longer counts as local."}, {"change": "¹⁸O in place of ¹⁶O at O#3", "wavenumber_cm⁻¹": 871, "shift_cm⁻¹": -1.4}], "by_method_cm⁻¹": {"r²SCAN": 872, "HSE06": 888, "PBEsol": 884, "RPBE": 869}, "methods'_range_as_%_of_their_mean": 2.1}], "light_atoms_in_r²SCAN": [{"atom": "H#1", "neighbours_Å": {"O#3": 0.991, "Sc#9": 2.179}, "angle_between_them_°": 80, "nearest_N_O_or_F_that_it_faces": "O#10, at 1.75 Å from it and 2.61 Å from O#3, with an angle of 144° at the H", "principal_axes": [{"axis": "-0.59 0.70 0.41", "force_constant_eV/Å²": 36.1, "own_wavenumber_cm⁻¹": 3120, "quartiles_cm⁻¹": [3220, 3220, 3220]}, {"axis": "0.21 -0.35 0.91", "force_constant_eV/Å²": 4.03, "own_wavenumber_cm⁻¹": 1043, "quartiles_cm⁻¹": [1070, 1070, 1070]}, {"axis": "0.78 0.62 0.06", "force_constant_eV/Å²": 2.63, "own_wavenumber_cm⁻¹": 842, "quartiles_cm⁻¹": [870, 870, 870]}], "harmonic_zero_point_energy_saved_by_D_meV": 88}, {"atom": "Al#2", "neighbours_Å": {"O#4": 1.89, "O#5": 1.939, "O#6": 1.97, "O#7": 1.972, "O#8": 1.978, "O#3": 2.062}, "principal_axes": [{"axis": "0.61 0.54 -0.58", "force_constant_eV/Å²": 16.8, "own_wavenumber_cm⁻¹": 412, "quartiles_cm⁻¹": [290, 400, 470]}, {"axis": "0.25 -0.83 -0.50", "force_constant_eV/Å²": 15.1, "own_wavenumber_cm⁻¹": 390, "quartiles_cm⁻¹": [280, 360, 440]}, {"axis": "0.75 -0.16 0.64", "force_constant_eV/Å²": 11.6, "own_wavenumber_cm⁻¹": 342, "quartiles_cm⁻¹": [250, 280, 370]}]}], "bonds_by_method_Å": {"H#1–O#3": {"r²SCAN": 0.991, "HSE06": 0.986, "PBEsol": 1.015, "RPBE": 1.0}, "H#1···O#10": {"r²SCAN": 1.747, "HSE06": 1.751, "PBEsol": 1.689, "RPBE": 1.716}, "mean from Al#2 to O#4 and O#5": {"r²SCAN": 1.915, "HSE06": 1.915, "PBEsol": 1.928, "RPBE": 1.922}}, "host_crystal": {"primitive_cell_Å": ["4.9169 4.9169 4.9169", "4.9169 -4.9169 -4.9169", "-4.9169 4.9169 -4.9169"], "supercell_matrices": {"80 sites": [[1, 0, 1], [0, 1, 1], [-1, -1, 0]]}}, "run_times": ["r²SCAN relaxation, force constants and local modes, in VASP, in the small cell (81 atoms): 3,439 s on 16 vCPUs (Intel Xeon).", "HSE06 relaxation and displacements, in VASP, in the small cell (81 atoms): 3,831 s on 32 vCPUs (AMD EPYC).", "PBEsol relaxation and displacements, in VASP, in the small cell (81 atoms): 760 s on 16 vCPUs (AMD EPYC).", "RPBE relaxation and displacements, in VASP, in the small cell (81 atoms): 848 s on 16 vCPUs (Intel Xeon).", "r²SCAN single point at another spin, in VASP, in the small cell (81 atoms): 333 s on 16 vCPUs (Intel Xeon)."]}